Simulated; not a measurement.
{"series": "Pairs of As on a site of Si with a defect on a site of C in 4H-SiC, at the charge -1", "what_changes": "the partner", "about": "These values are gathered from the members' own records, and the series may have further members that aren't given here. A pair of members is compared in the methods that have both. The methods disagree on it if two put it in opposite orders, each by more than any stated margin, and it's otherwise too close to tell if one is within that margin. Signs are counted likewise. A percentage is null where the mean size is within the margin. Agreement between methods doesn't show that they're right.", "quantities": [{"quantity": "the relaxation volume with the Fermi level tied to the valence band's edge, in Å³", "methods_and_checks": ["Plane-wave PAW DFT, from supercells' stresses, with each method on its own lattice. Against measurements, and as a share of their mean size, HSE06 missed the volumes of 12 dopants in Si, Ge, GaAs and diamond by 20% on average, the pressure shifts of 16 levels in Si, Ge, GaAs and InP by 19%, and the traceless dipoles of 6 defects in Si and diamond by 26%, with every clear sign right. Most of those levels' shifts are largely the band's own. No other host was checked, and so no oxide or nitride."], "members": [{"member": "Si on a site of C", "HSE06": 20.3, "DD-r²SCAN": 20.5, "r²SCAN": 20.8}, {"member": "a vacancy of C", "HSE06": 1.1, "DD-r²SCAN": 1.3, "r²SCAN": 1.4}], "agreement": {"margin": 0.7, "all methods": {"on_each_member's_sign": {"agree": 2, "disagree": 0}, "on_each_pair's_order": {"agree": 1, "disagree": 0}}, "DD-r²SCAN against HSE06": {"on_each_member's_sign": {"agree": 2, "disagree": 0}, "on_each_pair's_order": {"agree": 1, "disagree": 0}, "mean_difference": 0.2, "mean_absolute_difference_as_percent_of_the_mean_size": 1.9, "mean_absolute_difference_in_changes_between_members_as_percent_of_their_mean_size": 0.0}, "r²SCAN against HSE06": {"on_each_member's_sign": {"agree": 2, "disagree": 0}, "on_each_pair's_order": {"agree": 1, "disagree": 0}, "mean_difference": 0.4, "mean_absolute_difference_as_percent_of_the_mean_size": 3.7, "mean_absolute_difference_in_changes_between_members_as_percent_of_their_mean_size": 1.0}}}]}